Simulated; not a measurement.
{"formula": "Ti2V2In", "space_group": "I4/mmm", "property": "magnetic ordering temperature, exchange couplings and magnons", "method": {"name": "r²SCAN linear response, with a classical Monte Carlo", "program": "The DFT code and UppASD 6.0.2"}, "notes": ["The spins are turned slightly, with all the electrons free to relax, and the energy is mapped on E = −Σ J e·e over pairs of unit vectors, so a positive J favours parallel spins.", "The model leaves out anisotropy, which can hold a collinear order against a small gain.", "The Curie–Weiss temperature is much rougher than an ordering temperature, and can have the wrong sign where couplings compete.", "A coupling's neighbours are the number of such pairs that an atom of its first site has, on average.", "The remaining notes are on the crystal's structure and ground state.", "r²SCAN can give a metal moments that are too large, or that the real one lacks, and can choose the wrong order.", "r²SCAN's large moments on V made several metals' volumes over 5% too large in our tests."], "caution": "Some of these results are doubtful; see the notes after them.", "structure": {"cell": {"a": 3.242, "c": 15.95}, "sites": [["Ti", "4e", 0, 0, 0.3841], ["V", "4e", 0, 0, 0.208], ["In", "2a", 0, 0, 0]], "relaxed_in": "r²SCAN", "starting_structure": "a guess, made by putting other elements into another crystal's structure, and relaxing or resizing it with learned potentials"}, "values": {"neel_temperature_K": null, "mean_field_temperature_K": null, "curie_weiss_temperature_K": 516, "model_keeps_the_order": false, "magnon_bandwidth_meV": null, "mean_spins_with_what_they_induce_μB": {"V": 2.19}, "chief_couplings": [{"pair": "V–V", "distance_Å": 2.66, "neighbours": 4, "spins": "opposed", "J_meV": -19.9}, {"pair": "V–V", "distance_Å": 3.24, "neighbours": 4, "spins": "parallel", "J_meV": -6.2}, {"pair": "V–V", "distance_Å": 4.58, "neighbours": 4, "spins": "parallel", "J_meV": 32.1}, {"pair": "V–V", "distance_Å": 5.3, "neighbours": 8, "spins": "opposed", "J_meV": 3.9}, {"pair": "V–V", "distance_Å": 6.63, "neighbours": 1, "spins": "parallel", "J_meV": 3.1}, {"pair": "V–V", "distance_Å": 7.01, "neighbours": 4, "spins": "opposed", "J_meV": 4.3}, {"pair": "V–V", "distance_Å": 7.25, "neighbours": 8, "spins": "parallel", "J_meV": 2.9}, {"pair": "V–V", "distance_Å": 9.48, "neighbours": 16, "spins": "opposed", "J_meV": -0.35}]}, "ground_state": {"method": "r²SCAN", "program": "dft", "energy_above_hull_meV_per_atom": 17, "magnetic_order": "antiferromagnetic"}, "notes_on_the_results": {"notes": ["The state that began with all its spins parallel has lost its moments, and lies 36 meV per spin above this order in r²SCAN, which is far more than parallel spins do in the model. So its spins don't follow the model, and none of these values can be relied on.", "In this calculation it is a metal.", "All of one atom's couplings add up to: V +151 meV. In such a sum each counts as positive where it favours this order. The model fades them out between 12 and 24 Å, and each sum is of the faded ones, though the chief couplings are given whole. In the model, parallel spins lie 8.7 meV per spin above this order, with the structure held.", "Cooled in UppASD, the model ends in a spiral or canted state, 0.80 meV per spin below this order. That gain is 1.0% of the cooled state's energy. In that state the V–V pairs at 2.66 Å that are opposed in this order have a mean cosine of −0.43, and the V–V pairs at 5.30 Å that are opposed in this order have a mean cosine of −0.43.", "In a classical Monte Carlo (UppASD) the cooled state orders at 363 K, against 589 K in mean field. Since that state isn't the collinear order that was calculated, neither of its temperatures is given as a value. Couplings from small turns may not hold so far from the calculated order, so they suggest only that turning some spins would lower it.", "The response is on a k-mesh of 648 points, with a smearing of 0.1 eV.", "A metal's distant couplings converge slowly. In our test on 142 metals of up to 16 atoms, by the force theorem, a k-mesh 1.5 times as fine, with the couplings faded out by 36 Å, changed the mean-field temperature by a median 1%. It changed those stiffnesses and magnon speeds that we would give as values by a median 3%, and one in ten by over 14%, and it reversed the order's stability against small turns in 9 of the metals."]}, "run_times": {"this_property": ["r²SCAN single point (10 atoms, 98 k-points, spin-polarised, light settings): 10 s on 4 vCPUs (AMD EPYC).", "r²SCAN single point with exchange couplings (10 atoms, 648 k-points, spin-polarised): 24 min on 16 vCPUs (Intel Xeon).", "UppASD, classical Heisenberg Monte Carlo temperature scan with the model's ground state (4 spins and 2,746 couplings per cell, supercells of some thousands of spins): 14 min on 4 vCPUs (AMD EPYC).", "Together these used 7.3 vCPU-hours."]}}